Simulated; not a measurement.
{"material": "Pm-3m ScPd₃(100) on I-4 Cu₂ZnSnSe₄(100)", "family": "metals on semiconductors and insulators", "design": {"substrate": "Cu2ZnSnSe4", "film": "ScPd3", "fit": 1}, "method": "One abrupt interface between two stoichiometric slabs in vacuum, at 0 K, with the film strained to the substrate. Indices are on the axes of each space group's standard setting. Each crystal was relaxed beforehand in r²SCAN+rVV10 in VASP. The learned potential PET-MAD ranked its faces and endings, and with D3 chose the arrangement, and but for magnetic metals and some other magnets set the film's thinning and inner displacements and each slab's far face, which DFT holds as they are. r²SCAN+rVV10 in our DFT code (PAW, 480 eV, dipole correction) relaxed up to 6 Å on each side of the interface, and the same atoms of each slab alone, for up to three pairs of endings. The values are those of the pair with the highest work of separation less the cost of its two cuts, which is the potential's less what the bare slabs gain in DFT. Band edges are those of the unstrained bulk crystals in HSE06, plus any spin–orbit shift from r²SCAN in VASP, lined up by the atoms' potentials in each slab's middle, and followed to the interface along any field there.", "check_against_measurements": {"summary": "The barriers were compared with published measurements on 249 pairs, whatever face was measured and with a pair's two barriers related by its measured gap, and were 0.45 eV off for electrons and 0.53 for holes (root mean square), with the largest misses on wide gaps. Their differences between two substrates under one metal beat predicting none, though for electrons only narrowly without the gaps of over 5 eV, but those between two metals on one substrate didn't: they were 0.44 eV off against 0.38, though 70% of those measured at 0.2 eV or more had the right sign. The works were compared with those of 62 pairs, mostly from liquid drops on ceramics or glass and then raised by 28% (the median by which the solid metals' calculated surface energies exceed their liquids' measured surface tensions), and were 0.76 J/m² too high on average, most of all on nitrides, SiC and diamond, and their differences were worse than predicting none (1.04 against 0.54 J/m²). The dipole is unchecked. Where two metals' barriers were calculated to differ by 0.65 eV or more, the measured difference was typically a third of that, so a ranking of metals is the calculation's, and may not hold in real contacts. The 25 electron barriers that were calculated at 0.6 eV or less, with 1.5 eV or more for holes, were 0.5 eV too low on average. About a fifth of the library was added after this comparison: most of its magnets, ordered alloys and semimetals, every crystal of over 24 atoms, and those with Pr, Nd or a noble gas. Eleven electron barriers with those metals, seven of them Cr's, were then 0.77 eV off, or 0.43 without Cr on BN, which was 2.2 eV too low. Three more were stopped unfinished.", "properties": {"electron barrier": {"bar": "missed, with an error in a change of substrate of 0.63 eV, against a bar of 0.40 and 1.31 for predicting no change", "least_change_taken_as_resolved": "0.65 eV"}, "hole barrier": {"bar": "missed, with an error in a change of substrate of 0.80 eV, against a bar of 0.40 and 1.71 for predicting no change", "least_change_taken_as_resolved": "0.8 eV"}}, "failed": {"a barrier's change between two metals on one substrate": "an error of 0.44 eV, against a bar of 0.40 and 0.38 for predicting no change", "work of separation": "an error in a change of 1.04 J/m², against a bar of 0.45 and 0.54 for predicting no change"}}, "warnings": ["Nothing tests how far the two crystals would react in time, or whether this interface could be grown. Other faces, endings or oxygen contents can give very different values."], "caution": "Some of these results are doubtful; see the notes after them.", "substrate": {"formula": "Cu2ZnSnSe4", "space_group": "I-4", "lattice_lengths_A": [5.678, 5.678, 11.33], "face": "(100)", "cells_in_the_ending": 1, "outer_planes_before_relaxing": "Se₂, Cu₂ZnSn at 1.5 Å, Se₄ at 2.9 Å (the cut goes through a plane of Se₄, and leaves it partly filled, with Se₂)", "on_the_relaxed_bare_face": "each element's outermost atom lies at a depth of 0.0 Å for Se, 1.4 Å for Sn, 1.5 Å for Zn and 1.6 Å for Cu", "hse06_gap_eV": 0.76, "r2scan_rvv10_gap_without_spin_orbit_coupling_eV": 0.08, "spin_orbit_coupling_included": true, "bare_ionisation_energy_eV": 5.28, "bare_electron_affinity_eV": 4.52}, "film": {"formula": "ScPd3", "space_group": "Pm-3m", "lattice_lengths_A": [3.966, 3.966, 3.966], "face": "(100)", "cells_in_the_ending": 1, "outer_planes_before_relaxing": "Pd₂, ScPd at 2.0 Å", "on_the_relaxed_bare_face": "each element's outermost atom lies at a depth of 0.0 Å for Pd and 1.9 Å for Sc", "note": "The lattice lengths are the unstrained crystal's, and the bare levels the strained film's.", "bare_work_function_eV": 4.75}, "fit": "4 cells of ScPd₃(100) on 1 of Cu₂ZnSnSe₄(100), with [011] along [010], in 64.3 Å² and 112 atoms; the film is strained by +1.2% and +1.0% in the plane and −1.1% along its normal", "values": {"electron_barrier_eV": 0.31, "hole_barrier_eV": 0.45, "work_of_separation_J_per_m2": 2.07, "shortest_distance_across_A": 2.42, "interface_dipole_eV": -0.09}, "standard_errors": {"work_of_separation_J_per_m2": 0.03, "electron_barrier_eV": 0.22, "hole_barrier_eV": 0.22, "interface_dipole_eV": 0.68, "shortest_distance_across_A": 0.04}, "definitions": {"electron_barrier_eV": "The substrate's conduction edge less the Fermi level.", "hole_barrier_eV": "The Fermi level less the substrate's valence edge.", "work_of_separation_J_per_m2": "The energy to part the interface into two relaxed slabs, with the film still strained.", "shortest_distance_across_A": "The shortest distance between an atom of the substrate and one of the film.", "interface_dipole_eV": "How far joining raises the film's levels against the substrate's, from where a common vacuum level puts them.", "standard_errors": "Rough allowances for tied endings, a field in a slab, charge in r²SCAN's bands or a semimetal's gap on the k-mesh. They aren't statistical, and leave out the method's own error."}, "search": ["the learned potential PET-MAD, with D3's dispersion, relaxed 32 placings of 4 pairs of endings, and has a work of separation of 2.04 J/m² for this one", "Cu₂ZnSnSe₄ ends, before relaxing and in one cell of its face, in Se₂, Cu₂ZnSn at 1.5 Å, Se₄ at 2.9 Å (the cut goes through a plane of Se₄, and leaves it partly filled, with Se₂)", "ScPd₃ ends, before relaxing and in one cell of its face, in Pd₂, ScPd at 2.0 Å"], "other_endings": ["in the same DFT with ScPd₃ ending in ScPd, Pd₂ at 2.0 Å, which ranks 0.03 J/m² behind: electron barrier 0.11 eV, hole barrier 0.66 eV, dipole −0.55 eV and work of separation 2.05 J/m², with a bare work function of 4.07 eV for ScPd₃ and Pd–Cu nearest across (its joined cell's furthest atom, of Sn, moved 0.99 Å; less sure, for charge in r²SCAN's own bands)", "in the same DFT with Cu₂ZnSnSe₄ ending in another arrangement of the same planes and ScPd₃ ending in ScPd, Pd₂ at 2.0 Å, which ranks 0.04 J/m² behind: electron barrier 0.21 eV, hole barrier 0.55 eV, dipole −1.38 eV and work of separation 2.01 J/m², with a bare ionisation energy of 6.00 eV for Cu₂ZnSnSe₄, a bare work function of 4.07 eV for ScPd₃ and Pd–Se nearest across (its joined cell's furthest atom, of Se, moved 3.49 Å; less sure, for charge in r²SCAN's own bands, a rearranged joined cell and the start of a reaction or of mixing)", "another pair of endings ties with the first, in this ranking or in the potential's alone, so its values could have come first"], "bonding": "shortest distance across 2.42 Å (Pd–Se, the film's atom first); contacts within 1.17 times their covalent radii and 0.7 Å of both atoms' shortest: Pd–Se 12.4 per nm² at 2.42–2.55 Å, Pd–Cu 7.8 per nm² at 2.52–2.68 Å, Pd–Sn 6.2 per nm² at 2.59–2.97 Å, Pd–Zn 1.6 per nm² at 2.84 Å", "structure": {"cell_A": [[5.678, 0.0, 0.0], [0.0, 11.33, 0.0], [0.0, 0.0, 48.0]], "symbols": "Se Se Cu Cu Zn Sn Se Se Se Se Cu Cu Zn Sn Se Se Se Se Cu Cu Zn Sn Se Se Se Se Cu Cu Zn Sn Se Se Se Se Cu Cu Zn Sn Se Se Se Se Cu Cu Zn Sn Se Se Se Se Cu Cu Zn Sn Se Se Se Se Cu Cu Zn Sn Se Se Sc Pd Pd Pd Sc Pd Pd Pd Sc Pd Pd Pd Sc Pd Pd Pd Sc Pd Pd Pd Sc Pd Pd Pd Sc Pd Pd Pd Sc Pd Pd Pd Sc Pd Pd Pd Sc Pd Pd Pd Sc Pd Pd Pd Sc Pd Pd Pd", "substrate_atoms": 64, "positions_from_the_learned_potential_A": [[4.84, 0.91, 7.48], [0.96, 10.59, 7.35], [2.75, 5.53, 9.72], [0.47, 9.15, 9.08], [2.81, 0.1, 8.86], [0.59, 3.03, 8.56], [1.23, 7.16, 10.15], [4.25, 9.96, 10.23], [4.37, 4.07, 10.26], [1.51, 1.42, 10.43], [5.67, 11.32, 11.65], [2.87, 2.86, 11.72], [5.6, 5.61, 11.68], [2.83, 8.49, 11.73], [4.21, 1.36, 13.02], [1.52, 4.31, 13.07], [1.32, 9.97, 13.18], [4.31, 7.02, 13.22], [2.84, 5.67, 14.54], [0.0, 8.5, 14.54], [2.84, 11.33, 14.54], [0.0, 2.83, 14.54], [1.37, 7.02, 15.86], [4.36, 9.97, 15.91], [4.16, 4.31, 16.02], [1.47, 1.36, 16.06], [0.0, 0.0, 17.38], [2.84, 2.83, 17.38], [0.0, 5.67, 17.38], [2.84, 8.5, 17.38], [4.21, 1.36, 18.7], [1.52, 4.31, 18.75], [1.32, 9.97, 18.85], [4.31, 7.02, 18.9], [2.84, 5.67, 20.22], [0.0, 8.5, 20.22], [2.84, 0.0, 20.22], [0.0, 2.83, 20.22], [1.37, 7.02, 21.54], [4.36, 9.97, 21.59], [4.16, 4.31, 21.69], [1.47, 1.36, 21.74], [0.0, 0.0, 23.06], [2.84, 2.83, 23.06], [0.0, 5.67, 23.06], [2.84, 8.5, 23.06], [4.21, 1.36, 24.38], [1.52, 4.31, 24.43], [1.29, 9.97, 24.52], [4.32, 7.02, 24.58], [2.91, 5.61, 25.95], [5.62, 8.53, 25.96], [2.87, 11.3, 25.87], [0.05, 2.77, 25.88], [1.54, 7.22, 27.18], [4.08, 9.82, 27.34], [4.13, 4.07, 27.37], [1.62, 1.4, 27.42], [0.06, 11.18, 28.15], [4.17, 1.35, 29.21], [0.12, 5.61, 28.11], [1.75, 9.39, 28.99], [1.52, 4.05, 29.56], [4.25, 6.97, 29.56], [1.48, 6.89, 40.64], [4.32, 6.89, 40.65], [2.9, 5.48, 38.76], [2.9, 8.31, 38.76], [1.48, 6.89, 36.76], [4.32, 6.9, 36.78], [2.9, 5.47, 34.85], [2.9, 8.33, 34.83], [1.45, 6.9, 32.93], [4.34, 6.88, 32.95], [2.9, 5.49, 31.04], [2.91, 8.34, 31.08], [1.48, 1.23, 40.64], [4.32, 1.23, 40.65], [2.9, 11.14, 38.76], [2.9, 2.65, 38.76], [1.48, 1.23, 36.76], [4.32, 1.23, 36.78], [2.9, 11.15, 34.84], [2.89, 2.63, 34.82], [1.46, 1.19, 32.81], [4.33, 1.21, 32.86], [2.9, 11.15, 30.88], [2.91, 2.6, 31.01], [4.32, 9.73, 40.64], [1.48, 9.73, 40.65], [0.06, 8.31, 38.76], [0.06, 11.14, 38.76], [4.32, 9.73, 36.76], [1.48, 9.73, 36.78], [0.06, 8.33, 34.85], [0.06, 11.15, 34.85], [4.35, 9.81, 32.86], [1.47, 9.76, 32.88], [0.09, 8.36, 30.95], [0.04, 11.16, 30.8], [4.32, 4.06, 40.64], [1.48, 4.06, 40.65], [0.06, 2.65, 38.76], [0.06, 5.48, 38.76], [4.32, 4.06, 36.76], [1.48, 4.06, 36.78], [0.06, 2.63, 34.84], [0.06, 5.47, 34.86], [4.33, 4.03, 32.9], [1.46, 4.07, 32.92], [0.02, 2.61, 30.92], [0.05, 5.5, 30.98]], "relaxed_positions_A": [[4.84, 0.91, 7.48], [0.96, 10.59, 7.35], [2.75, 5.53, 9.72], [0.47, 9.15, 9.08], [2.81, 0.1, 8.86], [0.59, 3.03, 8.56], [1.23, 7.16, 10.15], [4.25, 9.96, 10.23], [4.37, 4.07, 10.26], [1.51, 1.42, 10.43], [5.67, 11.32, 11.65], [2.87, 2.86, 11.72], [5.6, 5.61, 11.68], [2.83, 8.49, 11.73], [4.21, 1.36, 13.02], [1.52, 4.31, 13.07], [1.32, 9.97, 13.18], [4.31, 7.02, 13.22], [2.84, 5.67, 14.54], [0.0, 8.5, 14.54], [2.84, 11.33, 14.54], [0.0, 2.83, 14.54], [1.37, 7.02, 15.86], [4.36, 9.97, 15.91], [4.16, 4.31, 16.02], [1.47, 1.36, 16.06], [0.0, 0.0, 17.38], [2.84, 2.83, 17.38], [0.0, 5.67, 17.38], [2.84, 8.5, 17.38], [4.21, 1.36, 18.7], [1.52, 4.31, 18.75], [1.32, 9.97, 18.85], [4.31, 7.02, 18.9], [2.84, 5.67, 20.22], [0.0, 8.5, 20.22], [2.84, 0.0, 20.22], [0.0, 2.83, 20.22], [1.37, 7.02, 21.54], [4.36, 9.97, 21.59], [4.16, 4.31, 21.69], [1.47, 1.36, 21.74], [0.0, 0.0, 23.06], [2.84, 2.83, 23.06], [0.0, 5.67, 23.06], [2.84, 8.5, 23.06], [4.21, 1.36, 24.38], [1.52, 4.31, 24.43], [1.29, 9.97, 24.52], [4.32, 7.04, 24.59], [2.89, 5.64, 25.92], [5.62, 8.55, 25.98], [2.86, 11.3, 25.85], [0.04, 2.78, 25.88], [1.53, 7.24, 27.2], [4.06, 9.85, 27.36], [4.13, 4.12, 27.34], [1.62, 1.42, 27.41], [0.07, 11.19, 28.12], [4.17, 1.3, 29.28], [0.14, 5.61, 28.16], [1.75, 9.39, 29.07], [1.53, 4.0, 29.57], [4.24, 6.97, 29.58], [1.49, 6.87, 40.67], [4.32, 6.87, 40.68], [2.9, 5.45, 38.78], [2.9, 8.28, 38.78], [1.48, 6.87, 36.79], [4.32, 6.87, 36.81], [2.9, 5.45, 34.87], [2.9, 8.3, 34.84], [1.46, 6.86, 32.98], [4.34, 6.84, 32.97], [2.9, 5.45, 31.05], [2.91, 8.29, 31.12], [1.49, 1.2, 40.67], [4.32, 1.2, 40.68], [2.9, 11.12, 38.78], [2.9, 2.62, 38.78], [1.48, 1.2, 36.79], [4.32, 1.21, 36.81], [2.9, 11.12, 34.85], [2.9, 2.6, 34.83], [1.46, 1.17, 32.86], [4.34, 1.19, 32.87], [2.91, 11.11, 30.91], [2.91, 2.59, 31.04], [4.32, 9.7, 40.67], [1.48, 9.7, 40.68], [0.06, 8.28, 38.78], [0.06, 11.12, 38.78], [4.32, 9.7, 36.79], [1.48, 9.7, 36.81], [0.06, 8.3, 34.86], [0.07, 11.13, 34.86], [4.35, 9.77, 32.9], [1.46, 9.72, 32.9], [0.1, 8.29, 30.99], [0.06, 11.11, 30.8], [4.32, 4.04, 40.67], [1.48, 4.03, 40.68], [0.06, 2.62, 38.78], [0.06, 5.45, 38.78], [4.32, 4.04, 36.79], [1.48, 4.04, 36.81], [0.06, 2.6, 34.85], [0.06, 5.44, 34.89], [4.33, 4.02, 32.94], [1.46, 4.05, 32.95], [0.02, 2.61, 30.94], [0.05, 5.47, 31.0]], "largest_force_eV_per_A": 0.015}, "notes_on_the_results": {"known_limit": "Against measurements of liquid metals on crystals with a gap, this method's works of separation did worse than predicting no change. They are those of ideal, clean faces, and can be many times the measured ones, above all on diamond, SiC and nitrides. Our DFT code often warns that a k-mesh, which is shifted off Γ, lacks the crystal's symmetry. For 107 bulk crystals with that warning, the HSE06 gaps were within 0.1 eV of VASP's. Its effect on the slabs is untested. ", "warnings": ["Cu₂ZnSnSe₄'s bare levels, and so the dipole, are those of its partly filled plane, and may be far from a real surface's. So may the line-up, where the crystals hardly bond.", "r²SCAN all but closes Cu₂ZnSnSe₄'s gap, so its edges are less sure.", "The Fermi level has reached r²SCAN's own valence band, whose carriers hold it back, so the barriers are less sure. The edges are read just behind the relaxed atoms.", "The joined cell has rearranged, moving an atom of Cu in Cu₂ZnSnSe₄ by 2.1 Å, and another search could end elsewhere.", "The crystals have begun to react or mix, and the values include that. These atoms have lost at least half of their shortest bonds to their own crystal, and are bonded to the other: 1 Cu of Cu₂ZnSnSe₄ (from Se to Pd), 1 Se of Cu₂ZnSnSe₄ (from Cu to Pd) and 1 Se of Cu₂ZnSnSe₄ (from Sn to Pd)."]}, "run_times": ["structure search with the learned potential PET-MAD and D3 (112 atoms): 362 s on 16 vCPUs (AMD EPYC).", "r²SCAN+rVV10 potentials and edges of a bulk crystal in our DFT code (8 atoms): 9 s on 16 vCPUs (AMD EPYC).", "HSE06 band edges of a bulk crystal in our DFT code (8 atoms): 23 s on 16 vCPUs (Intel Xeon).", "r²SCAN+rVV10 relaxation of a slab in our DFT code, 7 runs (48 to 112 atoms): 50 to 646 s each on 16 vCPUs (AMD EPYC, Intel Xeon).", "r²SCAN+rVV10 single point of a slab in our DFT code, 7 runs (48 to 112 atoms): 62 to 743 s each on 16 vCPUs (AMD EPYC, Intel Xeon)."]}